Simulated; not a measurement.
{"series": "Adsorption of GeH4 on β-Ga₂O₃(010)", "what_changes": "how the surface is ended", "about": "These values are gathered from the members' own records, and the series may have further members that aren't given here. A pair of members is compared in the methods that have both. The methods disagree on it if two put it in opposite orders, each by more than any stated margin, and it's otherwise too close to tell if one is within that margin. Signs are counted likewise. A percentage is null where the mean size is within the margin. Agreement between methods doesn't show that they're right.", "quantities": [{"quantity": "adsorption energy, in eV", "methods_and_checks": ["Plane-wave PAW DFT, with one adsorbate in a periodic slab's cell. A learned potential proposed the poses, r²SCAN+rVV10 relaxed the best, and the other functionals took its lowest structure, which they relaxed again on metals and left as it was elsewhere, so another form may be lower in them. Each value is for the lowest structure found in which the adsorbate stays whole, counted from the clean slab and the free adsorbate, and is negative for binding. A member that reacted in every start, or in effect in its lowest structure, is missing. Reactions weren't searched for and no barrier was calculated, so a member with no remark on a lower product may be only metastable too. Members can also differ in their cell, as each one's coverage shows, and unlike surfaces in their slab's thickness and in how fully they're ended."], "members": [{"member": "bare β-Ga₂O₃(010)", "note": "0.7 per nm²; H partly bonded to the surface's Ga at 2.00 Å; counted from a metastable form of the clean slab; the search also met a lower product of a reaction, at -1.77 eV in r²SCAN+rVV10; its class is unchecked against measurements", "r²SCAN+rVV10": -0.73, "rev-vdW-DF2": -0.57, "RPBE-D3": -0.48, "HSE06-D3": -0.72, "ωB97M-V": -0.65}, {"member": "fluorinated β-Ga₂O₃(010), with 2.9 terminal F and 8.7 bridging F per nm²", "note": "0.7 per nm²; H bonded to the surface's Ga at 1.80 Å; counted from a metastable form of the clean slab; its class is unchecked against measurements", "r²SCAN+rVV10": -0.66, "rev-vdW-DF2": -0.56, "RPBE-D3": -0.48, "HSE06-D3": -0.65, "ωB97M-V": -0.6}, {"member": "hydroxylated β-Ga₂O₃(010), with 5.8 terminal OH and 5.8 bridging OH per nm²", "note": "0.7 per nm²; no bond to the surface; counted from a metastable form of the clean slab; its class is unchecked against measurements", "r²SCAN+rVV10": -0.35, "rev-vdW-DF2": -0.25, "RPBE-D3": -0.28, "HSE06-D3": -0.38, "ωB97M-V": -0.37}], "agreement": {"margin": 0.05, "all methods": {"on_each_member's_sign": {"agree": 3, "disagree": 0}, "on_each_pair's_order": {"agree": 2, "disagree": 0, "too_close_to_tell": 1}}, "rev-vdW-DF2 against r²SCAN+rVV10": {"on_each_member's_sign": {"agree": 3, "disagree": 0}, "on_each_pair's_order": {"agree": 2, "disagree": 0, "too_close_to_tell": 1}, "mean_difference": 0.12, "mean_absolute_difference_as_percent_of_the_mean_size": 20.7, "mean_absolute_difference_in_changes_between_members_as_percent_of_their_mean_size": 15.8}, "RPBE-D3 against r²SCAN+rVV10": {"on_each_member's_sign": {"agree": 3, "disagree": 0}, "on_each_pair's_order": {"agree": 2, "disagree": 0, "too_close_to_tell": 1}, "mean_difference": 0.167, "mean_absolute_difference_as_percent_of_the_mean_size": 28.7, "mean_absolute_difference_in_changes_between_members_as_percent_of_their_mean_size": 47.4}, "HSE06-D3 against r²SCAN+rVV10": {"on_each_member's_sign": {"agree": 3, "disagree": 0}, "on_each_pair's_order": {"agree": 3, "disagree": 0}, "mean_difference": -0.00333, "mean_absolute_difference_as_percent_of_the_mean_size": 2.9, "mean_absolute_difference_in_changes_between_members_as_percent_of_their_mean_size": 10.5}, "ωB97M-V against r²SCAN+rVV10": {"on_each_member's_sign": {"agree": 3, "disagree": 0}, "on_each_pair's_order": {"agree": 2, "disagree": 0, "too_close_to_tell": 1}, "mean_difference": 0.04, "mean_absolute_difference_as_percent_of_the_mean_size": 9.2, "mean_absolute_difference_in_changes_between_members_as_percent_of_their_mean_size": 26.3}}}]}